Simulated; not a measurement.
{"reaction": "Hf(CH3O)3Cp + Si(OH)3(Si(OH)3) → Hf(Si(OH)3)(CH3O)3 + Si(OH)3(cyclo[CHCHCHCHCH])", "site": "Si(OH)3(Si(OH)3) stands for an oxygen vacancy, which is an Si–Si bond. The surface is silica.", "what": "Exchange. It breaks Hf–C and Si–Si, and makes Hf–Si and Si–C.", "abbreviations": {"Cp": "cyclopentadienyl, C5H5"}, "about": "In area-selective deposition, unwanted growth often starts at a few sites or flaws of the surface that should stay bare. This is one first reaction at such a site, of a precursor, a fragment of one, an inhibitor, a co-reactant or a by-product. The second reactant is a small molecule that stands for one site of a surface, and its other groups only cap the bonds that would go on into the solid. It's free in the gas, so it lacks the solid's stiffness, crowding and neighbouring sites, and a cap that bends round and binds can set a value or a trend. Each molecule is taken as a monomer, though some dimerise, as many of Al's do. The entropies and rates are those of two free molecules, so they don't give a chance of sticking to a surface. The reaction was listed by rule, so the same pair may react faster in another way, and its molecules may never have been made. A complex may be held by a cap, and needn't be the lowest. Formulas show which atoms were joined at the start, and no multiple bonds.", "method": {"program": "PySCF 2.15.1, in Gaussian basis sets with density fitting. Elements beyond Kr have scalar-relativistic core potentials, and lighter ones no relativity.", "search": "The learned potential OrbMol-v2 searched each molecule's shapes, conformers and spins. It sought the path from random guesses with the bonds half made, and by drawing the free molecules together, and followed each saddle down on both sides. Isomers of one complex are taken to interconvert freely.", "structures": "The lowest few forms of each molecule and the lowest path's saddles were relaxed in ωB97X-D3(BJ), in def2-TZVP with def2-SVP on C and H. So were that path's intermediates, and the reactants' complex and the deepest one where the potential binds them by over 34 kJ/mol, in one whole spin. That functional also gave the harmonic vibrations (by finite differences), the dipoles, the Mayer bond orders and the Hirshfeld charges, whose free atoms are spherical, spin-restricted Hartree–Fock ones.", "energies": "Single points on those structures in def2-TZVPD, with no counterpoise correction. ωB97M-V is the main method, and each molecule has the spin that is lowest in it. Open shells are unrestricted, and so is a singlet saddle, pair's complex or molecule with a partly filled d shell, where ωB97X-D3(BJ) finds that lower. Those states were tested for stability only in that functional, from which the others start. The d⁰ molecules of Cr, Ru and Os were tested too, unless a doubt says otherwise, but are taken as open shells only where all four functionals prefer that by 8 kJ/mol or more, since exact exchange favours it. Other singlet molecules are restricted and untested. r²SCAN has no exact exchange, and usually puts barriers too low. Spin–orbit coupling is left out, but for the levels of free O, OH and halogen atoms, which are from separate first-order PBE0 runs in our DFT code.", "thermal_terms": "Ideal gases at 1 bar, of rigid rotors with unscaled harmonic vibrations, each in one conformer. The entropy of modes under about 100 cm⁻¹ is damped by Grimme's formula. All the methods share these terms.", "rates": "Transition-state theory from the free reactants over each saddle, with Eckart's tunnelling. That is in series with their meeting, as hard spheres 5 Å across, and with the products' parting, by detailed balance with such a meeting (or for a single product, with its falling apart at kT/h). They're forward rates, in the limit of high pressure, with any complex in a steady state. An error of 10 kJ/mol changes one eightfold at 300 °C. The shared entropies' error can be tenfold too, and isn't in the spread."}, "known_errors": ["Against measurements on small molecules, ωB97M-V missed three of our five marks. Its reaction enthalpies are off by 7 kJ/mol on average (8%) in 27 cases with no transition metal, which passed, and by 20 (24%) in 14 with one, which missed. Its 16 rates of abstraction are off threefold on average, which passed. Its 12 other rates are off twentyfold, and their changes between like cases by 106%, which missed. The worst are its only two of transition metals: Ti(NMe2)4 with NH3 is ten million times too slow, for no known reason, and Fe(CO)4 with H2, which changes spin, 20,000 times too fast. Its 20 activation energies are off by 7 kJ/mol (42%), which missed. In that order CCSD(T), which lacks that Ti case, is off by 6%, 16%, elevenfold, eightfold and 21%. Four more cases have no calculated rate. Nearly all the rates are of silanes and germanes, and none is of Mo, W, Ru, Rh or Ir, nor of an exchange between centres, a silylation, an addition to an oxo or a transfer of O.", "In 47 random cases with a rate, most of them small, a separate search from other random starts gave one over ten times higher in 1 (2%), by 300,000 times, and over ten times lower in 2.", "DFT refines only the potential's lowest saddle for a stage, unless that fails. ", "No site's model was checked against a measurement on a surface. So a small difference between two sites may be chance."], "molecules": {"Hf(CH3O)3Cp": {"spin": "singlet", "reacting_bonds": ["Hf–C 2.51 Å, order 0.32; summed over that group's 5 donor atoms, 1.56"], "charges_e": ["Hf +0.73"], "dipole_D": 1.52, "symmetry_number": 1}, "Si(OH)3(Si(OH)3)": {"spin": "singlet", "reacting_bonds": ["Si–Si 2.32 Å, order 0.88"], "charges_e": ["Si +0.42"], "dipole_D": 0.12, "symmetry_number": 2}, "Hf(Si(OH)3)(CH3O)3": {"spin": "singlet", "reacting_bonds": ["Hf–Si 2.73 Å, order 0.90"], "charges_e": ["Hf +0.76"], "dipole_D": 2.85, "symmetry_number": 1}, "Si(OH)3(cyclo[CHCHCHCHCH])": {"spin": "singlet", "reacting_bonds": ["Si–C 1.88 Å, order 0.95"], "charges_e": ["Si +0.52"], "dipole_D": 0.96, "symmetry_number": 1}}, "reaction_enthalpy_at_298_K_kJ_mol": {"ωB97M-V": 136.3, "PW6B95-D3(BJ)": 145.0, "PBE0-D3(BJ)": 136.0, "r²SCAN-D4": 140.0, "range": "9.0 kJ/mol, 6% of their mean size", "signs": "agree"}, "of_which_zero_point_kJ_mol": -4.0, "reaction_entropy_at_298_K_J_mol_K": 39.3, "ωB97M-V_reaction_free_energy_at_1_bar_kJ_mol": {"100 °C": 122.1, "200 °C": 118.9, "300 °C": 115.7, "400 °C": 112.6}, "paths": [{"whole_spin": "singlet", "tries": 620, "path": "The lowest found. A lower one may exist.", "stages": [{"saddle_between": "the reactants' complex and an intermediate that of the reacting bonds has only the old Si–Si and the new Si–C, by descents in DFT", "imaginary_mode_cm-1": "131i", "enthalpy_over_the_free_reactants_at_298_K_kJ_mol": {"signs": "agree"}, "of_which_zero_point_kJ_mol": 7.4, "entropy_at_298_K_J_mol_K": -228.7, "parting": ["Hf–C 2.76 Å, order 0.28; summed over that group's 5 donor atoms, 0.31", "Si–Si 2.31 Å, order 0.90"], "forming": ["Hf–Si 3.54 Å, order 0.00", "Si–C 2.41 Å, order 0.42"], "other_bonds_between_the_two": ["Hf–O 2.31 Å, order 0.37", "Hf–O 2.22 Å, order 0.42"], "charge_on_the_first_reactants_atoms_e": -0.09, "structure_Å": "Hf 0.00 0.00 0.00; C -3.05 1.09 0.54; H -3.79 0.58 -0.10; H -3.23 2.18 0.47; H -3.22 0.78 1.58; O -1.75 0.79 0.13; C -0.38 -2.80 -1.71; H -1.21 -3.41 -1.30; H 0.56 -3.38 -1.61; H -0.57 -2.64 -2.78; O -0.28 -1.59 -1.03; C 0.46 -2.16 2.26; H 1.50 -2.40 2.55; H 0.12 -2.92 1.53; H -0.18 -2.26 3.16; O 0.37 -0.86 1.74; C 2.65 -0.14 -0.75; H 2.17 -0.61 0.14; C 2.70 -0.94 -1.98; H 1.83 -1.35 -2.49; C 4.00 -1.02 -2.41; H 4.35 -1.49 -3.33; C 4.86 -0.36 -1.43; H 5.94 -0.27 -1.50; C 4.07 0.12 -0.42; H 4.41 0.64 0.48; O 3.38 2.43 1.79; H 3.90 3.20 2.03; Si 2.16 2.71 0.73; O 1.71 4.27 0.86; H 1.47 4.63 -0.01; O 0.95 1.66 1.29; H 1.07 1.23 2.15; Si 2.09 2.08 -1.50; O 1.52 3.64 -1.95; H 1.83 3.93 -2.82; O 0.52 1.37 -1.66; H -0.12 2.04 -1.94; O 3.17 1.94 -2.71; H 3.63 1.08 -2.77"}, {"saddle_between": "an intermediate that of the reacting bonds has only the old Si–Si and the new Si–C and the products' complex, by descents in DFT", "imaginary_mode_cm-1": "104i", "enthalpy_over_the_free_reactants_at_298_K_kJ_mol": {"signs": "agree"}, "of_which_zero_point_kJ_mol": 7.3, "entropy_at_298_K_J_mol_K": -226.8, "parting": ["Hf–C 3.94 Å, order 0.00", "Si–Si 2.93 Å, order 0.40"], "forming": ["Hf–Si 2.87 Å, order 0.37", "Si–C 1.90 Å, order 0.94"], "other_bonds_between_the_two": ["Hf–O 2.26 Å, order 0.41", "Hf–O 2.24 Å, order 0.37"], "charge_on_the_first_reactants_atoms_e": 0.0, "structure_Å": "Hf 0.00 0.00 0.00; C -2.52 1.89 -0.16; H -3.44 1.61 -0.69; H -2.67 1.70 0.91; H -2.36 2.98 -0.30; O -1.43 1.17 -0.66; C -0.82 0.18 3.19; H -1.81 0.64 3.35; H -0.78 -0.76 3.75; H -0.05 0.87 3.59; O -0.60 -0.05 1.83; C -0.99 -3.02 -0.61; H -1.85 -3.02 -1.30; H -1.36 -3.23 0.41; H -0.31 -3.84 -0.90; O -0.31 -1.80 -0.66; C -0.72 3.50 -2.78; H -1.52 2.76 -2.78; C -0.55 4.54 -3.64; H -1.21 4.81 -4.47; C 0.66 5.29 -3.25; H 1.03 6.18 -3.77; C 1.21 4.70 -2.17; H 2.12 5.01 -1.65; C 0.42 3.47 -1.81; H 0.12 3.40 -0.76; O 1.76 2.27 2.12; H 2.45 2.75 2.59; Si 2.23 1.68 0.63; O 2.09 -0.06 0.86; H 2.26 -0.41 1.74; O 3.85 2.05 0.62; H 4.16 2.13 -0.29; Si 1.57 2.01 -2.21; O 3.22 2.19 -2.04; H 3.61 2.29 -2.92; O 1.04 0.42 -1.94; H 0.79 -0.03 -2.76; O 1.51 1.93 -3.89; H 0.89 2.54 -4.29"}], "lowest_complexes_found": [{"what": "the reactants' complex", "enthalpy_over_the_free_reactants_at_298_K_kJ_mol": {"ωB97M-V": -79.7, "PW6B95-D3(BJ)": -76.0, "PBE0-D3(BJ)": -60.1, "r²SCAN-D4": -66.0, "range": "19.6 kJ/mol, 28% of their mean size", "signs": "agree"}, "entropy_at_298_K_J_mol_K": -249.6, "parting": ["Hf–C 2.52 Å, order 0.33; summed over that group's 5 donor atoms, 1.69", "Si–Si 2.29 Å, order 0.92"], "forming": ["Hf–Si 3.55 Å, order 0.00", "Si–C 4.05 Å, order 0.00"], "other_bonds_between_the_two": ["Hf–O 2.31 Å, order 0.39", "Hf–O 2.40 Å, order 0.34", "O–Si 1.93 Å, order 0.54"], "charge_on_the_first_reactants_atoms_e": 0.0}, {"what": "an intermediate that of the reacting bonds has only the old Si–Si and the new Si–C", "enthalpy_over_the_free_reactants_at_298_K_kJ_mol": {"ωB97M-V": 36.0, "PW6B95-D3(BJ)": 44.4, "PBE0-D3(BJ)": 44.3, "r²SCAN-D4": 42.3, "range": "8.4 kJ/mol, 20% of their mean size", "signs": "agree"}, "entropy_at_298_K_J_mol_K": -221.0, "parting": ["Hf–C 3.05 Å, order 0.15; summed over that group's 5 donor atoms, 0.27", "Si–Si 2.31 Å, order 0.91"], "forming": ["Hf–Si 3.52 Å, order 0.00", "Si–C 1.92 Å, order 0.90"], "other_bonds_between_the_two": ["Hf–O 2.29 Å, order 0.38", "Hf–O 2.12 Å, order 0.63"], "charge_on_the_first_reactants_atoms_e": 0.05}]}], "rates": {"°C": [100, 200, 300, 400], "log10_rate_constant_cm3_per_molecule_and_s": {"ωB97M-V": [-33.0, -29.8, -27.6, -26.1], "PW6B95-D3(BJ)": [-34.4, -30.9, -28.5, -26.9], "PBE0-D3(BJ)": [-34.2, -30.7, -28.4, -26.7], "r²SCAN-D4": [-34.1, -30.6, -28.3, -26.7], "range": [1.4, 1.1, 0.9, 0.8]}, "ωB97M-V_log10_chance_per_collision": [-23.4, -20.2, -18.1, -16.6], "ωB97M-V_limited_at_300_°C_by": "a saddle", "ωB97M-V_tunnelling_factor_at_the_highest_saddle": [1.0, 1.0, 1.0, 1.0]}, "doubts": ["Some of these results are doubtful; see the notes after them."], "notes_on_the_results": {"doubts": ["The highest saddle is also held by another of the model's groups (Hf–O 2.26 Å, order 0.41; Hf–O 2.24 Å, order 0.37). Unless that is a neighbouring group of the site itself, a surface may not offer it, so the saddle may lie too low.", "DFT didn't confirm the potential's lowest saddle for a stage of the singlet path, so the one given is from its next, which was up to 39 kJ/mol higher."]}, "run_times": ["search over shapes, conformers and spins, with the learned potential OrbMol-v2 (26 atoms): 138 s on 16 vCPUs (AMD EPYC).", "ωB97X-D3(BJ) relaxations and vibrations, and single points in four functionals, in PySCF, 2 runs (23 to 26 atoms): 2,298 to 2,390 s each on 16 vCPUs (AMD EPYC).", "search over shapes, conformers and spins, with the learned potential OrbMol-v2, 3 runs (14 to 23 atoms): 56 to 119 s each on 4 vCPUs (AMD EPYC).", "ωB97X-D3(BJ) relaxations and vibrations, and single points in four functionals, in PySCF, 2 runs (14 to 17 atoms): 511 to 786 s each on 8 vCPUs (AMD EPYC).", "search for a reaction's path, with the learned potential OrbMol-v2, 2 runs (40 atoms): 8,034 to 9,278 s each on 16 vCPUs (AMD EPYC).", "ωB97X-D3(BJ) saddle search and vibrations, and single points in four functionals, in PySCF (40 atoms): 20,245 s on 32 vCPUs (AMD EPYC).", "a saddle search in PySCF, with no result as it passed its time limit: 60,004 s on 32 vCPUs (AMD EPYC).", "ωB97X-D3(BJ) saddle search and vibrations, and single points in four functionals, in PySCF (40 atoms): 49,815 s on 60 vCPUs (Intel Xeon).", "ωB97X-D3(BJ) relaxation of a complex, its vibrations, and single points in four functionals, in PySCF, 2 runs (40 atoms): 16,635 to 23,228 s each on 32 vCPUs (AMD EPYC, Intel Xeon)."]}